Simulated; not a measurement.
{"formula": "La3Ni4Ga7", "space_group": "C2/m", "property": "orbital make-up of the electronic states", "method": {"name": "r²SCAN, with Löwdin's projections of the states", "program": "our DFT code", "known_error": "In our tests on 61 crystals, our DFT code and VASP agreed within 0.05 eV on a centre and 1 point on a share nine times in ten, but another choice of orbitals often changes a share by 10 to 60% of itself, and typically moves a centre by 0.1 eV, or by 0.3 for an early metal's d and 0.7 for a metal's p."}, "notes": ["Our DFT code projects the states on free atoms' orbitals, made orthogonal by Löwdin's method, and our own script averages over energy, so counts and shares are approximate.", "A shell's centre is the mean energy of the middle 80% of its filled states, over all its element's atoms, and its marks are the means around their 10% and 90% points. Its count includes its share of the bonds, so a formally empty shell has one too.", "Energies are from the Fermi level, and states are counted down to −12 eV, or −17 for La 5d, Ga 4s and Ga 4p. A shell may have gaps between its marks, so its centre is a mean and needn't be a level. Weight in a distant band can pull a mark far out, and the centre too.", "Densities of states are of both spins, and are converged to about 5%, except beside narrow peaks and in dips. Those at the Fermi level are averaged over about 0.1 eV, so beside a steep edge they take in its tail.", "The rest of the states lies in shells that aren't named, such as most elements' outer s, or in no orbital, as between the atoms. Most metals' empty p shells aren't projected on, so their neighbours' counts and shares take in part of that weight.", "The d shell of La is wide enough to take in part of the neighbours' states, so its weight in the filled states and at the Fermi level can be too high.", "The f shell of La is empty in the free atom, so its count is mixed in from other states, and its weight in the filled states and at the Fermi level depends much on the projection."], "values": {"filled_shells": {"La 5d": {"electrons_per_atom": 2.3, "centre_eV": -2.68, "lower_mark_eV": -6.9, "upper_mark_eV": -0.4}, "La 4f": {"electrons_per_atom": 0.2, "centre_eV": -1.63, "lower_mark_eV": -4.2, "upper_mark_eV": -0.3}, "Ni 3d": {"electrons_per_atom": 8.9, "centre_eV": -1.87, "lower_mark_eV": -2.8, "upper_mark_eV": -1.0}, "Ga 4s": {"electrons_per_atom": 1.1, "centre_eV": -6.37, "lower_mark_eV": -8.8, "upper_mark_eV": -2.5}, "Ga 4p": {"electrons_per_atom": 2.1, "centre_eV": -3.0, "lower_mark_eV": -8.6, "upper_mark_eV": -0.6}}, "states_at_the_fermi_level_per_eV_per_atom": 0.55, "mean_states_per_eV_per_atom_in_ranges_from_the_fermi_level": {"−1.5 to 0 eV": 0.76, "−0.3 to 0 eV": 0.51, "0 to 0.3 eV": 0.55, "0 to 1.5 eV": 0.48}, "shares_at_the_fermi_level_percent": {"Ga 4p": 37, "La 5d": 27, "Ni 3d": 23, "Ga 4s": 4, "La 4f": 3, "the rest": 6}, "states_at_the_fermi_level_per_eV_per_atom_of_its_element": {"La 5d": 0.69, "La 4f": 0.086, "Ni 3d": 0.45, "Ga 4s": 0.049, "Ga 4p": 0.41}}, "structure": {"cell": {"a": 15.829, "b": 4.242, "c": 9.092, "beta": 123.6}, "sites": [["La", "2a", 0, 0, 0], ["La", "4i", 0.3087, 0, 0.2878], ["Ni", "4i", 0.1115, 0, 0.8458], ["Ni", "4i", 0.3386, 0, 0.7057], ["Ga", "2c", 0, 0, 0.5], ["Ga", "4i", 0.1637, 0, 0.4299], ["Ga", "4i", 0.3368, 0, 0.9752], ["Ga", "4i", 0.4905, 0, 0.7076]], "relaxed_in": "r²SCAN", "starting_structure": "a guess, made by putting other elements into a known structure and scaling its cell"}, "ground_state": {"method": "r²SCAN", "program": "our DFT code", "energy_above_hull_meV_per_atom": 89, "magnetic_order": "none"}, "notes_on_the_results": {"notes": ["Within 1.5 eV of the Fermi level the density of states, per eV and atom and averaged over about 0.1 eV, is highest (1.46) at the lower end of that range. Within 1.5 eV of the Fermi level it is lowest (0.35) at +1.45 eV."]}, "run_times": {"this_property": ["Our DFT code, r²SCAN single point with density of states (14 atoms, 9×9×9 k-mesh, 17×17×17 k-mesh for the density of states): 8.2 min on 16 vCPUs (Intel Xeon)."]}}